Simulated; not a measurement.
{"property": "how strain changes a point defect's energies", "host": "monoclinic HfO2", "formula": "HfO2", "defect": "Sn on a site of Hf paired with Y on a site of Hf", "symbol": "Sn_Hf–Y_Hf", "method": "Plane-wave PAW DFT, in a supercell of 144 sites with one k-point away from Γ, Gaussian smearing of 0.01 eV and no symmetry, at 0 K and without vibrations, dispersion or spin–orbit coupling. Each charge starts from its own lowest site, structure and spin, which a search of many sites, rebonded shapes and random moves had found in r²SCAN and HSE06, without strain and with an older build. HSE06 relaxed the atoms to 0.005 eV/Å without strain, and to 0.01 at each strain of the series. DD-r²SCAN, r²SCAN and HSEsol each moved the atoms again, without strain. Each method has its own lattice and elastic constants, and its cutoff's middle is 510 eV in HSE06, 570 eV in DD-r²SCAN, 570 eV in r²SCAN and 570 eV in HSEsol. DD-r²SCAN is a dielectric-dependent global hybrid on r²SCAN, whose 22.0% of exact exchange is the inverse of r²SCAN's optical permittivity. Each relaxed cell was searched for lower electronic states, with an open shell's net spin held. A strained one starts from the unstrained structure and magnetic order, so another form may come lower under strain. Dipoles come from the stress less the perfect supercell's, averaged over the defect's own symmetry. Charged formation energies have Kumagai and Oba's correction, with r²SCAN's static permittivity and its slope in the strain. Their dipoles take the band edge's own slope, in place of the program's estimated offset.", "known_error": "Against measurements, and as a share of their mean size, HSE06 missed the volumes of 12 dopants in Si, Ge, GaAs and diamond by 20% on average, the pressure shifts of 16 levels in Si, Ge, GaAs and InP by 19%, and the traceless dipoles of 6 defects in Si and diamond by 26%, with every clear sign right. Most of those levels' shifts are largely the band's own. No other host was checked, and so no oxide or nitride.", "definitions": "Strain and stress are positive in tension. The conventional cell's a lies along x and its b in the plane of x and y, and tensors are listed as xx, yy, zz, yz, xz and xy. The elastic dipole is minus the formation energy's slope in the strain, with the atoms' chemical potentials fixed. The relaxation volume is that energy's slope in the pressure, where 1 Å³ is 6.24 meV/GPa. It's the crystal's change of volume at a fixed number of sites. An atom's listed neighbours are only its nearest, and may leave out bonds that are over about a tenth longer. A charged defect's values depend on where its electrons go, and have the Fermi level tied to the valence band's top unless they name the conduction band. Where a strain splits either edge, dipoles and slopes take its mean, while the series takes the highest valence state and the lowest conduction one. Under biaxial strain the crystal is a film on the named plane with a free face, and under uniaxial stress a bar along the named direction with free sides, both by linear elasticity. The values hold only for the printed form and its copies under the host's symmetry. Any form on an unlike site or along an unlike bond wasn't strained, though it can lie close in energy and have slopes of the other sign.", "notes": ["By the search it can also take the charge -3, at which it wasn't strained.", "All the methods share a supercell and k-point that needn't have the host's symmetry. Where an unpaired electron has nearly equal orbitals to choose from, that can pick one or turn the dipole.", "r²SCAN has no value for the charge +1, since a carrier spread over the supercell."], "host_crystal": {"space_group": "P2_1/c", "a_b_c_Å": {"HSE06": [5.127, 5.174, 5.302], "DD-r²SCAN": [5.102, 5.164, 5.274], "r²SCAN": [5.113, 5.182, 5.295], "HSEsol": [5.083, 5.153, 5.247]}, "β_in_HSE06_degrees": 99.6, "volume_per_atom_Å3": {"HSE06": 11.56, "DD-r²SCAN": 11.42, "r²SCAN": 11.53, "HSEsol": 11.3}, "bulk_modulus_GPa": {"HSE06": 209, "DD-r²SCAN": 202, "r²SCAN": 195, "HSEsol": 197}, "elastic_constants_in_HSE06_GPa": {"C11": 358, "C12": 180, "C13": 107, "C15": 45, "C22": 421, "C23": 174, "C25": -9, "C33": 305, "C35": 2, "C44": 97, "C46": -11, "C55": 101, "C66": 141}, "band_gap_eV": {"HSE06": 5.72, "DD-r²SCAN": 6.59, "r²SCAN": 4.59, "HSEsol": 5.64}, "gap_under_pressure_meV_per_GPa": {"HSE06": 0.4, "DD-r²SCAN": 7.8, "r²SCAN": 5.4, "HSEsol": 11.3}, "dipole_to_add_per_unit_charge_for_the_conduction_band_in_HSE06_eV": [0.9, 1.7, -2.1, 0.0, -2.7, 0.0]}, "states": [{"charge": 1, "net_spin_μB": 2, "structure_in_HSE06": {"point_group_within_0.04_Å": "1", "in_words": "One Sn has 6 O at 2.00 to 2.13 Å, and lies 0.24 Å from a site of Hf, which in the perfect crystal has 7 neighbours at a mean 2.15 Å. One Y has 7 O at 2.20 to 2.38 Å, and lies on a site of Hf, which in the perfect crystal has 7 neighbours at a mean 2.15 Å. The host's other largest moves are O by 0.42 Å. The largest moments, in μB, are 0.73 on O, 0.59 on O and 0.30 on O.", "nearest_atoms_Å": ["Sn -1.44 -1.30 0.30", "Y 1.43 1.30 -0.31", "O 0.33 -2.24 0.45", "O -0.67 0.26 -0.69", "O -2.15 -2.48 -1.25", "O -2.55 -2.71 1.35", "O -0.66 -0.47 2.03", "O -3.00 -0.07 1.05", "O 2.17 -0.13 1.19", "O 0.61 2.18 -2.18", "O 2.59 -0.18 -1.53", "O 0.10 2.91 0.52", "O 3.04 2.57 -1.32", "O 2.54 2.52 1.37", "O -2.71 0.08 -1.69"]}, "Bader_charges_and_volumes_in_HSE06": "Sn +2.62 e and 9.6 Å³; Y +2.28 e and 11.8 Å³; the perfect host's Hf +2.77 e and 9.8 Å³; the perfect host's O -1.39 e and 12.5 Å³", "elastic_dipole_eV": {"HSE06": [10.8, 13.4, 15.9, 1.2, 2.5, -6.1], "DD-r²SCAN": [11.5, 14.1, 14.8, 2.6, 3.5, -6.9], "HSEsol": [9.7, 13.5, 13.6, 0.6, 2.8, -5.7]}, "relaxation_volume_Å3": {"HSE06": 10.1, "DD-r²SCAN": 9.9, "HSEsol": 9.1}, "relaxation_volume_with_the_Fermi_level_at_the_conduction_band_Å3": {"HSE06": 10.1, "DD-r²SCAN": 11.1, "HSEsol": 10.9}, "slopes_of_the_formation_energy": {"meV_per_%_of_biaxial_strain": {"(0 0 1)": {"HSE06": -87, "DD-r²SCAN": -105, "HSEsol": -96}}, "meV_per_%_of_strain_under_uniaxial_stress": {"[1 0 0]": {"HSE06": -25, "DD-r²SCAN": -30, "HSEsol": -18}}}}, {"charge": 0, "net_spin_μB": 1, "structure_in_HSE06": {"point_group_within_0.04_Å": "1", "in_words": "One Sn has 6 O at 2.00 to 2.12 Å, and lies 0.24 Å from a site of Hf, which in the perfect crystal has 7 neighbours at a mean 2.15 Å. One Y has 7 O at 2.15 to 2.39 Å, and lies on a site of Hf, which in the perfect crystal has 7 neighbours at a mean 2.15 Å. The host's other largest moves are O by 0.44 Å. The largest moments, in μB, are 0.56 on O and 0.34 on O.", "nearest_atoms_Å": ["Sn -1.42 -1.34 0.29", "Y 1.41 1.34 -0.30", "O 0.35 -2.27 0.44", "O -0.66 0.22 -0.71", "O -2.12 -2.53 -1.26", "O -2.52 -2.76 1.34", "O -0.63 -0.50 2.02", "O -2.98 -0.12 1.05", "O 0.23 2.96 0.47", "O 2.18 -0.15 1.18", "O 0.68 2.08 -2.28", "O 3.07 2.55 -1.34", "O 2.61 -0.21 -1.54", "O 2.63 2.48 1.37", "O -2.67 0.03 -1.69"]}, "Bader_charges_and_volumes_in_HSE06": "Sn +2.62 e and 9.6 Å³; Y +2.27 e and 11.8 Å³", "elastic_dipole_eV": {"HSE06": [9.7, 12.5, 13.8, -0.6, 1.4, -4.3], "DD-r²SCAN": [10.8, 13.0, 13.4, 0.7, 2.3, -5.0], "r²SCAN": [10.2, 12.5, 12.5, -0.1, 2.2, -4.3], "HSEsol": [9.0, 12.4, 12.6, -1.1, 1.7, -4.1]}, "relaxation_volume_Å3": {"HSE06": 9.0, "DD-r²SCAN": 9.3, "r²SCAN": 9.1, "HSEsol": 8.6}, "slopes_of_the_formation_energy": {"meV_per_%_of_biaxial_strain": {"(0 0 1)": {"HSE06": -90, "DD-r²SCAN": -104, "r²SCAN": -101, "HSEsol": -91}}, "meV_per_%_of_strain_under_uniaxial_stress": {"[1 0 0]": {"HSE06": -25, "DD-r²SCAN": -35, "r²SCAN": -31, "HSEsol": -22}}}}, {"charge": -1, "net_spin_μB": 0, "structure_in_HSE06": {"point_group_within_0.1_Å": "1", "in_words": "One Sn has 6 O at 1.99 to 2.16 Å, and lies on a site of Hf, which in the perfect crystal has 7 neighbours at a mean 2.15 Å. One Y has 7 O at 2.16 to 2.37 Å, and lies on a site of Hf, which in the perfect crystal has 7 neighbours at a mean 2.15 Å.", "nearest_atoms_Å": ["Sn -1.42 -1.30 0.25", "Y 1.41 1.30 -0.25", "O -0.44 0.19 -0.61", "O 0.30 -2.34 0.49", "O -2.11 -2.61 -1.22", "O -0.67 -0.56 2.08", "O -2.99 -0.15 1.10", "O -2.53 -2.78 1.37", "O 0.23 2.95 0.50", "O 2.18 -0.19 1.23", "O 0.65 2.04 -2.23", "O 3.08 2.52 -1.30", "O 2.62 -0.26 -1.50", "O 2.62 2.45 1.43"]}, "Bader_charges_and_volumes_in_HSE06": "Sn +2.62 e and 9.7 Å³; Y +2.26 e and 11.5 Å³", "elastic_dipole_eV": {"HSE06": [13.8, 7.5, 9.2, -0.6, 2.9, -4.0], "DD-r²SCAN": [14.4, 7.7, 9.9, -0.5, 2.9, -4.1], "r²SCAN": [14.3, 8.3, 9.5, -0.4, 2.9, -3.7], "HSEsol": [14.1, 7.5, 9.9, -0.4, 2.6, -3.7]}, "relaxation_volume_Å3": {"HSE06": 7.9, "DD-r²SCAN": 8.7, "r²SCAN": 8.8, "HSEsol": 8.8}, "relaxation_volume_with_the_Fermi_level_at_the_conduction_band_Å3": {"HSE06": 7.9, "DD-r²SCAN": 7.4, "r²SCAN": 8.0, "HSEsol": 7.0}, "slopes_of_the_formation_energy": {"meV_per_%_of_biaxial_strain": {"(0 0 1)": {"HSE06": -118, "DD-r²SCAN": -118, "r²SCAN": -126, "HSEsol": -116}}, "meV_per_%_of_strain_under_uniaxial_stress": {"[1 0 0]": {"HSE06": -83, "DD-r²SCAN": -91, "r²SCAN": -87, "HSEsol": -90}}}}], "levels": [{"transition": "(+1/0)", "above_the_valence_band_eV": {"HSE06": 0.28, "DD-r²SCAN": 0.76, "HSEsol": 0.21}, "growth_of_its_distance_from_the_valence_band_meV_per_GPa": {"HSE06": -6, "DD-r²SCAN": -4, "HSEsol": -3}, "growth_of_its_distance_from_the_conduction_band_meV_per_GPa": {"HSE06": 7, "DD-r²SCAN": 12, "HSEsol": 14}}, {"transition": "(0/-1)", "above_the_valence_band_eV": {"HSE06": 0.64, "DD-r²SCAN": 1.09, "r²SCAN": 0.05, "HSEsol": 0.6}, "growth_of_its_distance_from_the_valence_band_meV_per_GPa": {"HSE06": -7, "DD-r²SCAN": -4, "r²SCAN": -1, "HSEsol": 1}, "growth_of_its_distance_from_the_conduction_band_meV_per_GPa": {"HSE06": 7, "DD-r²SCAN": 12, "r²SCAN": 7, "HSEsol": 10}}], "agreement_of_the_methods": "Each of the defect's volumes and slopes has 3 to 4 methods. Of the 15 that aren't close to zero, they differ on the sign of 1 (the shift of (0/-1) from the valence band), and their range is a median 13% of the largest size. They differ on the order of the charges' volumes.", "series_in_HSE06": {"hydrostatic_pressure": {"volume_change_%": [-1.5, 0.0, 1.5], "pressure_GPa": [3.05, 0.0, -3.16], "band_gap_eV": [5.732, 5.718, 5.723], "charge_+1": {"change_in_formation_energy_meV": [185, 0, -205], "the_same_at_the_conduction_band_meV": [199, 0, -201], "mean_distance_from_Sn_to_its_6_nearest_O_Å": [2.055, 2.061, 2.067], "mean_distance_from_Y_to_its_7_nearest_O_Å": [2.264, 2.276, 2.289]}, "charge_0": {"change_in_formation_energy_meV": [169, 0, -182], "mean_distance_from_Sn_to_its_6_nearest_O_Å": [2.055, 2.06, 2.066], "mean_distance_from_Y_to_its_7_nearest_O_Å": [2.271, 2.283, 2.297]}, "charge_-1": {"change_in_formation_energy_meV": [158, 0, -152], "mean_distance_from_Sn_to_its_6_nearest_O_Å": [2.078, 2.082, 2.086], "mean_distance_from_Y_to_its_7_nearest_O_Å": [2.254, 2.266, 2.279]}, "(+1/0)_above_the_valence_band_eV": [0.261, 0.277, 0.3], "(0/-1)_above_the_valence_band_eV": [0.632, 0.642, 0.672]}, "biaxial_strain_on_(0 0 1)": {"strain_%": [-2.0, -1.0, 0.0, 1.0, 2.0], "stress_GPa": [-8.91, -4.41, 0.0, 4.24, 8.28], "volume_change_per_unit_strain": 1.08, "band_gap_eV": [5.882, 5.782, 5.718, 5.67, 5.63], "rise_of_the_valence_top_beyond_its_mean_slope_meV": [-37, -8, 0, -7, -28], "charge_+1": {"change_in_formation_energy_meV": [102, 72, 0, -105, -242], "the_same_at_the_conduction_band_meV": [265, 136, 0, -153, -330], "mean_distance_from_Sn_to_its_6_nearest_O_Å": [2.044, 2.052, 2.061, 2.069, 2.076], "mean_distance_from_Y_to_its_7_nearest_O_Å": [2.257, 2.267, 2.276, 2.286, 2.294]}, "charge_0": {"change_in_formation_energy_meV": [154, 85, 0, -97, -209], "mean_distance_from_Sn_to_its_6_nearest_O_Å": [2.043, 2.051, 2.06, 2.068, 2.075], "mean_distance_from_Y_to_its_7_nearest_O_Å": [2.264, 2.274, 2.283, 2.294, 2.302]}, "charge_-1": {"change_in_formation_energy_meV": [250, 122, 0, -116, -225], "mean_distance_from_Sn_to_its_6_nearest_O_Å": [2.061, 2.071, 2.082, 2.092, 2.102], "mean_distance_from_Y_to_its_7_nearest_O_Å": [2.249, 2.257, 2.266, 2.275, 2.285]}, "(+1/0)_above_the_valence_band_eV": [0.33, 0.29, 0.277, 0.285, 0.31], "(0/-1)_above_the_valence_band_eV": [0.738, 0.679, 0.642, 0.623, 0.627]}, "uniaxial_stress_along_[1 0 0]": {"strain_%": [-1.0, 0.0, 1.0], "stress_GPa": [-2.48, 0.0, 2.59], "volume_change_per_unit_strain": 0.49, "band_gap_eV": [5.737, 5.718, 5.7], "charge_+1": {"change_in_formation_energy_meV": [20, 0, -31], "the_same_at_the_conduction_band_meV": [39, 0, -49], "mean_distance_from_Sn_to_its_6_nearest_O_Å": [2.06, 2.061, 2.062], "mean_distance_from_Y_to_its_7_nearest_O_Å": [2.273, 2.276, 2.281]}, "charge_0": {"change_in_formation_energy_meV": [22, 0, -28], "mean_distance_from_Sn_to_its_6_nearest_O_Å": [2.059, 2.06, 2.061], "mean_distance_from_Y_to_its_7_nearest_O_Å": [2.28, 2.283, 2.288]}, "charge_-1": {"change_in_formation_energy_meV": [83, 0, -85], "mean_distance_from_Sn_to_its_6_nearest_O_Å": [2.081, 2.082, 2.083], "mean_distance_from_Y_to_its_7_nearest_O_Å": [2.263, 2.266, 2.269]}, "(+1/0)_above_the_valence_band_eV": [0.279, 0.277, 0.28], "(0/-1)_above_the_valence_band_eV": [0.704, 0.642, 0.586]}}, "run_times": ["HSE06 relaxation and search for lower states of the perfect supercell, in the DFT code (144 atoms): 42 s on one H200.", "HSE06 relaxation and search for lower states, in the DFT code, 3 runs (144 atoms): 42 to 69 s each on one H100.", "HSE06 relaxations and searches for lower states under strain of the perfect supercell, in the DFT code, 2 runs (144 atoms): 76 to 92 s each on one H200.", "HSE06 relaxations and searches for lower states under strain of the perfect supercell, in the DFT code (144 atoms): 138 s on one H100.", "HSE06 relaxations and searches for lower states under strain, in the DFT code, 3 runs (144 atoms): 282 to 353 s each on one H100.", "DD-r²SCAN relaxation and search for lower states of the perfect supercell, in the DFT code (144 atoms): 56 s on one H200.", "DD-r²SCAN relaxation and search for lower states, in the DFT code, 3 runs (144 atoms): 57 to 109 s each on one H100.", "r²SCAN relaxation and search for lower states of the perfect supercell, in the DFT code (144 atoms): 178 s on 16 vCPUs (AMD EPYC).", "r²SCAN relaxation and search for lower states, in the DFT code, 3 runs (144 atoms): 295 to 453 s each on 16 vCPUs (AMD EPYC 9755, Intel Xeon Platinum 8488C).", "HSEsol relaxation and search for lower states of the perfect supercell, in the DFT code (144 atoms): 58 s on one H100.", "HSEsol relaxation and search for lower states, in the DFT code, 3 runs (144 atoms): 66 to 130 s each on one H100."]}